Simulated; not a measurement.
{"formula": "Sb2OTe2", "space_group": "C2/m", "property": "Bader charges", "method": {"name": "r²SCAN+rVV10, with Bader's analysis of the density", "program": "our DFT code", "known_error": "In our tests on over 100 crystals, our DFT code's and VASP's mean charges of an element differed by 0.01 e in the median, and by about 0.3 e at most, in perchlorates, where our DFT code's match a calculation with all the electrons."}, "notes": ["Sites are numbered by element in the order of the structure's list, and are given only where an element's atoms differ by 0.05 e or more.", "A Bader charge is not an oxidation state: in a salt it's usually smaller, and in an alloy it also counts how the atoms share the space.", "Our own script averages the atoms' charges, and gives any maximum of the density on a bond between two like atoms of a non-metal or metalloid to those atoms.", "The values leave out spin–orbit coupling.", "The remaining notes are on the crystal's structure and ground state.", "The ground state's two gaps alone don't show whether spin–orbit coupling has inverted the bands.", "Without spin–orbit coupling, a narrow gap in r²SCAN+rVV10 of a compound of Sb, Te, Hg or Tl can be too wide as well as too narrow."], "structure": {"cell": {"a": 12.039, "b": 4.227, "c": 11.207, "beta": 103.61}, "sites": [["Sb", "4i", 0.1138, 0, 0.3781], ["Sb", "4i", 0.2087, 0, 0.8801], ["O", "4i", 0.2591, 0, 0.0641], ["Te", "4i", 0.351, 0, 0.4078], ["Te", "4i", 0.4268, 0, 0.8213]], "relaxed_in": "r²SCAN+rVV10", "starting_structure": "a guess, made by putting other elements into another crystal's structure, and relaxing or resizing it with learned potentials"}, "values": {"mean_charges_e": {"Sb": 1.08, "O": -1.28, "Te": -0.44}, "charges_of_unlike_sites_e": {"Sb1": 0.63, "Sb2": 1.54, "Te1": -0.47, "Te2": -0.41}, "mean_basin_volumes_Å3": {"Sb": 24.4, "O": 14.3, "Te": 37.7}}, "ground_state": {"method": "r²SCAN+rVV10", "program": "our DFT code", "energy_above_hull_meV_per_atom": 50, "magnetic_order": "none"}, "run_times": {"this_property": ["Our DFT code, r²SCAN+rVV10 single point with Bader charges (10 atoms, 150 k-points): 12 s on 16 vCPUs (AMD EPYC)."]}}